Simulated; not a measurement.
{"series": "Wet etching by OH⁻, with no further water molecules: Si–CH₃, with OH or F on the centre", "what_changes": "the number of F groups on the centre", "about": "These values are gathered from the members' own records, and the series may have further members that aren't given here. A pair of members is compared in the methods that have both. The methods disagree on it if two put it in opposite orders, each by more than any stated margin, and it's otherwise too close to tell if one is within that margin. Signs are counted likewise. A percentage is null where the mean size is within the margin. Agreement between methods doesn't show that they're right.", "quantities": [{"quantity": "the free-energy barrier at 25 °C, in kJ/mol, as the largest rise from the separate reactants, their complex or an intermediate", "methods_and_checks": ["Each cluster is a free molecule, whose name gives the bond that breaks after a dash, or as atoms 1 and 2 of its SMILES, and one step's rate isn't a film's etch rate. The functionals' values are def2-TZVPD single points by PySCF 2.15.1, in SMD water unless another continuum is named, on B3LYP-D4's structures, which a learned potential proposed, and with B3LYP-D4's vibrations. Any CCSD(T) is Psi4 1.11's DLPNO, with MP2's correction to the basis limit and ωB97M-V's solvation. The separate reactants are the cluster alone, and the etchant with its waters, each at 1 mol/L but for water, which is pure. Every method's barrier is along the path whose top is the lowest found by ωB97M-V, though it may start from a minimum beside that path, and every method's highest free energy is on that same path, which needn't be the lowest by the other methods. These calculations missed their check against measurements. ωB97M-V's barriers are 13 kJ/mol (17%) off on average for molecules in water, and order 49 of 53 clearly different pairs rightly, but its differences are about as far off as the measured ones are large. Against films' etch rates it's 27 kJ/mol (30%) off for Si, Ge and their compounds, and 44 (54%) too low for metals' oxides. It orders only 24 of 35 clear pairs of films rightly, and wrongly makes nitride faster than silica in dilute HF, and Ge slower than Si in H₂O₂.", "The continuum alone hydrates a small ion too weakly, so with few waters the separate reactants lie too high, by tens of kJ/mol where there are none, and the levels above them are too low. The barrier can still be much higher, with so little water to carry a proton or hydrate the group that leaves.", "Water's own path also runs in such a bath, so a barrier above water's doesn't mean that this etchant slows the step."], "members": [{"member": "Si(OH)₃–CH₃", "note": "Associative. Its record lists a doubt.", "ωB97M-V": 111.3, "PBE0-D3(BJ)": 114.8, "r²SCAN-D4": 111.7, "LC-ωPBE-D3(BJ)": 123.0, "CCSD(T)": 114.2, "ωB97M-V in C-PCM": 99.7}, {"member": "SiF₃–CH₃", "note": "Associative.", "ωB97M-V": 152.4, "PBE0-D3(BJ)": 143.8, "r²SCAN-D4": 136.3, "LC-ωPBE-D3(BJ)": 156.7, "CCSD(T)": 153.4, "ωB97M-V in C-PCM": 153.5}], "agreement": {"margin": 4.0, "all methods": {"on_each_member's_sign": {"agree": 2, "disagree": 0}, "on_each_pair's_order": {"agree": 1, "disagree": 0}}, "PBE0-D3(BJ) against ωB97M-V": {"on_each_member's_sign": {"agree": 2, "disagree": 0}, "on_each_pair's_order": {"agree": 1, "disagree": 0}, "mean_difference": -2.55, "mean_absolute_difference_as_percent_of_the_mean_size": 4.6, "mean_absolute_difference_in_changes_between_members_as_percent_of_their_mean_size": 29.4}, "r²SCAN-D4 against ωB97M-V": {"on_each_member's_sign": {"agree": 2, "disagree": 0}, "on_each_pair's_order": {"agree": 1, "disagree": 0}, "mean_difference": -7.85, "mean_absolute_difference_as_percent_of_the_mean_size": 6.3, "mean_absolute_difference_in_changes_between_members_as_percent_of_their_mean_size": 40.1}, "LC-ωPBE-D3(BJ) against ωB97M-V": {"on_each_member's_sign": {"agree": 2, "disagree": 0}, "on_each_pair's_order": {"agree": 1, "disagree": 0}, "mean_difference": 8.0, "mean_absolute_difference_as_percent_of_the_mean_size": 6.1, "mean_absolute_difference_in_changes_between_members_as_percent_of_their_mean_size": 18.0}, "CCSD(T) against ωB97M-V": {"on_each_member's_sign": {"agree": 2, "disagree": 0}, "on_each_pair's_order": {"agree": 1, "disagree": 0}, "mean_difference": 1.95, "mean_absolute_difference_as_percent_of_the_mean_size": 1.5, "mean_absolute_difference_in_changes_between_members_as_percent_of_their_mean_size": 4.6}, "ωB97M-V in C-PCM against ωB97M-V": {"on_each_member's_sign": {"agree": 2, "disagree": 0}, "on_each_pair's_order": {"agree": 1, "disagree": 0}, "mean_difference": -5.25, "mean_absolute_difference_as_percent_of_the_mean_size": 4.8, "mean_absolute_difference_in_changes_between_members_as_percent_of_their_mean_size": 30.9}}}, {"quantity": "the path's highest free energy above the separate reactants at 25 °C, in kJ/mol", "methods_and_checks": ["Each cluster is a free molecule, whose name gives the bond that breaks after a dash, or as atoms 1 and 2 of its SMILES, and one step's rate isn't a film's etch rate. The functionals' values are def2-TZVPD single points by PySCF 2.15.1, in SMD water unless another continuum is named, on B3LYP-D4's structures, which a learned potential proposed, and with B3LYP-D4's vibrations. Any CCSD(T) is Psi4 1.11's DLPNO, with MP2's correction to the basis limit and ωB97M-V's solvation. The separate reactants are the cluster alone, and the etchant with its waters, each at 1 mol/L but for water, which is pure. Every method's barrier is along the path whose top is the lowest found by ωB97M-V, though it may start from a minimum beside that path, and every method's highest free energy is on that same path, which needn't be the lowest by the other methods. These calculations missed their check against measurements. ωB97M-V's barriers are 13 kJ/mol (17%) off on average for molecules in water, and order 49 of 53 clearly different pairs rightly, but its differences are about as far off as the measured ones are large. Against films' etch rates it's 27 kJ/mol (30%) off for Si, Ge and their compounds, and 44 (54%) too low for metals' oxides. It orders only 24 of 35 clear pairs of films rightly, and wrongly makes nitride faster than silica in dilute HF, and Ge slower than Si in H₂O₂.", "The continuum alone hydrates a small ion too weakly, so with few waters the separate reactants lie too high, by tens of kJ/mol where there are none, and the levels above them are too low. The barrier can still be much higher, with so little water to carry a proton or hydrate the group that leaves.", "Water's own path also runs in such a bath, so a barrier above water's doesn't mean that this etchant slows the step."], "members": [{"member": "Si(OH)₃–CH₃", "ωB97M-V": 69.2, "PBE0-D3(BJ)": 69.1, "r²SCAN-D4": 62.3, "LC-ωPBE-D3(BJ)": 82.9, "CCSD(T)": 70.1, "ωB97M-V in C-PCM": 38.8}, {"member": "SiF₃–CH₃", "ωB97M-V": 52.4, "PBE0-D3(BJ)": 46.7, "r²SCAN-D4": 35.0, "LC-ωPBE-D3(BJ)": 56.6, "CCSD(T)": 57.1, "ωB97M-V in C-PCM": 22.3}], "agreement": {"margin": 4.0, "all methods": {"on_each_member's_sign": {"agree": 2, "disagree": 0}, "on_each_pair's_order": {"agree": 1, "disagree": 0}}, "PBE0-D3(BJ) against ωB97M-V": {"on_each_member's_sign": {"agree": 2, "disagree": 0}, "on_each_pair's_order": {"agree": 1, "disagree": 0}, "mean_difference": -2.9, "mean_absolute_difference_as_percent_of_the_mean_size": 4.8, "mean_absolute_difference_in_changes_between_members_as_percent_of_their_mean_size": 33.3}, "r²SCAN-D4 against ωB97M-V": {"on_each_member's_sign": {"agree": 2, "disagree": 0}, "on_each_pair's_order": {"agree": 1, "disagree": 0}, "mean_difference": -12.2, "mean_absolute_difference_as_percent_of_the_mean_size": 20.0, "mean_absolute_difference_in_changes_between_members_as_percent_of_their_mean_size": 62.5}, "LC-ωPBE-D3(BJ) against ωB97M-V": {"on_each_member's_sign": {"agree": 2, "disagree": 0}, "on_each_pair's_order": {"agree": 1, "disagree": 0}, "mean_difference": 8.95, "mean_absolute_difference_as_percent_of_the_mean_size": 14.7, "mean_absolute_difference_in_changes_between_members_as_percent_of_their_mean_size": 56.5}, "CCSD(T) against ωB97M-V": {"on_each_member's_sign": {"agree": 2, "disagree": 0}, "on_each_pair's_order": {"agree": 1, "disagree": 0}, "mean_difference": 2.8, "mean_absolute_difference_as_percent_of_the_mean_size": 4.6, "mean_absolute_difference_in_changes_between_members_as_percent_of_their_mean_size": 22.6}, "ωB97M-V in C-PCM against ωB97M-V": {"on_each_member's_sign": {"agree": 2, "disagree": 0}, "on_each_pair's_order": {"agree": 1, "disagree": 0}, "mean_difference": -30.2, "mean_absolute_difference_as_percent_of_the_mean_size": 49.8, "mean_absolute_difference_in_changes_between_members_as_percent_of_their_mean_size": 1.8}}}]}